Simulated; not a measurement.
{"formula": "Sc6Co5Al7", "space_group": "P6_3/mcm", "property": "Bader charges", "method": {"name": "r²SCAN, with Bader's analysis of the density", "program": "our DFT code", "known_error": "In our tests on over 100 crystals, our DFT code's and VASP's mean charges of an element differed by 0.01 e in the median, and by about 0.3 e at most, in perchlorates, where our DFT code's match a calculation with all the electrons."}, "notes": ["Sites are numbered by element in the order of the structure's list, and are given only where an element's atoms differ by 0.05 e or more.", "A Bader charge is not an oxidation state: in a salt it's usually smaller, and in an alloy it also counts how the atoms share the space.", "Our own script averages the atoms' charges, and gives any maximum of the density on a bond between two like atoms of a non-metal or metalloid to those atoms.", "Electrons between the atoms, as in an electride, count as an atom's unless the density has a maximum there."], "caution": "The crystal's structure or ground state is in some doubt; see the notes after the results.", "values": {"mean_charges_e": {"Sc": 1.46, "Co": -2.44, "Al": 0.49}, "charges_of_unlike_sites_e": {"Co1": -2.97, "Co2": -2.08, "Al1": 0.83, "Al2": 0.44}, "mean_basin_volumes_Å3": {"Sc": 11.5, "Co": 23.6, "Al": 13.3}}, "structure": {"cell": {"a": 8.919, "c": 8.13}, "sites": [["Sc", "12k", 0.3268, 0, 0.0581], ["Co", "4d", "1/3", "2/3", 0], ["Co", "6g", 0.8353, 0, 0.25], ["Al", "2b", 0, 0, 0], ["Al", "12j", 0.1688, 0.6766, 0.25]], "relaxed_in": "r²SCAN", "starting_structure": "a guess, made by putting other elements into another crystal's structure, and relaxing or resizing it with learned potentials"}, "ground_state": {"method": "r²SCAN", "program": "our DFT code", "energy_above_hull_meV_per_atom": 0, "magnetic_order": "ferrimagnetic", "kind_of_order_is_decided_in_this_method": false}, "notes_on_the_results": {"notes": ["The remaining notes are on the crystal's structure and ground state.", "The magnetic order is undecided, since the lowest states are too close to rank with confidence. DFT often gives a metal weak moments that the real one lacks, so this one's may not be real."]}, "run_times": {"this_property": ["Our DFT code, r²SCAN single point with Bader charges (36 atoms, 6×6×6 k-mesh, spin-polarised): 3.4 min on 16 vCPUs (Intel Xeon)."]}}